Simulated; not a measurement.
{"material": "Im-3m Nb(110) on Cm B₄C(010)", "family": "metals on semiconductors and insulators", "design": {"substrate": "B4C", "film": "Nb", "fit": 1}, "method": "One abrupt interface between two stoichiometric slabs in vacuum, at 0 K, with the film strained to the substrate. Indices are on the axes of each space group's standard setting. Each crystal was relaxed beforehand in r²SCAN+rVV10 in VASP. The learned potential PET-MAD ranked its faces and endings, and with D3 chose the arrangement, and but for magnetic metals and some other magnets set the film's thinning and inner displacements and each slab's far face, which DFT holds as they are. r²SCAN+rVV10 in our DFT code (PAW, 480 eV, dipole correction) relaxed up to 6 Å on each side of the interface, and the same atoms of each slab alone, for up to three pairs of endings. The values are those of the pair with the highest work of separation less the cost of its two cuts, which is the potential's less what the bare slabs gain in DFT. That pair's bare substrate is then looked up in a table, made once beforehand, of the slabs that this library's calculations relaxed for the same cut of that face. The lowest in the same cell and on the same k-mesh is taken, unless one on another mesh, or in a smaller cell that tiles this one, is clearly lower. Any with more paired anions is passed over. The table's slab is run as it stands, in this cell and on this k-mesh, and here it's 0.27 J/m² lower than the search's own. So the work of separation, the substrate's bare levels and the dipole are that slab's. The bare film is the search's own, and may not be its lowest. The field that carries the joined cell's band edges to the interface is still fitted with the search's own slab. Band edges are those of the unstrained bulk crystals in HSE06, plus any spin–orbit shift, lined up by the atoms' potentials in each slab's middle, and followed to the interface along any field there.", "check_against_measurements": {"summary": "The barriers were compared with published measurements on 249 pairs, whatever face was measured and with a pair's two barriers related by its measured gap, and were 0.45 eV off for electrons and 0.53 for holes (root mean square), with the largest misses on wide gaps. Their differences between two substrates under one metal beat predicting none, though for electrons only narrowly without the gaps of over 5 eV, but those between two metals on one substrate didn't: they were 0.44 eV off against 0.38, though 70% of those measured at 0.2 eV or more had the right sign. The works were compared with those of 62 pairs, mostly from liquid drops on ceramics or glass and then raised by 28% (the median by which the solid metals' calculated surface energies exceed their liquids' measured surface tensions), and were 0.76 J/m² too high on average, most of all on nitrides, SiC and diamond, and their differences were worse than predicting none (1.04 against 0.54 J/m²). The dipole is unchecked. Where two metals' barriers were calculated to differ by 0.65 eV or more, the measured difference was typically a third of that, so a ranking of metals is the calculation's, and may not hold in real contacts. The 25 electron barriers that were calculated at 0.6 eV or less, with 1.5 eV or more for holes, were 0.5 eV too low on average. About a fifth of the library was added after this comparison: most of its magnets, ordered alloys and semimetals, every crystal of over 24 atoms, and those with Pr, Nd or a noble gas. Eleven electron barriers with those metals, seven of them Cr's, were then 0.77 eV off, or 0.43 without Cr on BN, which was 2.2 eV too low. Three more were stopped unfinished.", "properties": {"electron barrier": {"bar": "missed, with an error in a change of substrate of 0.63 eV, against a bar of 0.40 and 1.31 for predicting no change", "least_change_taken_as_resolved": "0.65 eV"}, "hole barrier": {"bar": "missed, with an error in a change of substrate of 0.80 eV, against a bar of 0.40 and 1.71 for predicting no change", "least_change_taken_as_resolved": "0.8 eV"}}, "failed": {"a barrier's change between two metals on one substrate": "an error of 0.44 eV, against a bar of 0.40 and 0.38 for predicting no change", "work of separation": "an error in a change of 1.04 J/m², against a bar of 0.45 and 0.54 for predicting no change"}}, "known_limit": "Against measurements of liquid metals on crystals with a gap, this method's works of separation did worse than predicting no change. They are those of ideal, clean faces, and can be many times the measured ones, above all on diamond, SiC and nitrides.", "warnings": ["B₄C is a small ordered cell, which stands for a crystal whose mixed atoms are usually disordered. Its gap and band edges may differ from a random one's by a few tenths of an eV.", "Real boron carbide's gap is much narrower than any ordered cell's.", "Nothing tests how far the two crystals would react in time, or whether this interface could be grown. Other faces, endings or oxygen contents can give very different values."], "caution": "Some of these results are doubtful; see the notes after them.", "substrate": {"formula": "B4C", "space_group": "Cm", "lattice_lengths_A": [8.747, 5.592, 5.041], "face": "(010)", "cells_in_the_ending": 1, "outer_planes_before_relaxing": "B₂, B₂ at 0.5 Å, B₄C₃ at 1.4 Å, B₂ at 2.3 Å", "on_the_relaxed_bare_face": "each element's outermost atom lies at a depth of 0.0 Å for B and 1.7 Å for C", "hse06_gap_eV": 3.78, "r2scan_rvv10_gap_without_spin_orbit_coupling_eV": 3.19, "spin_orbit_coupling_included": false, "bare_ionisation_energy_eV": 6.68, "bare_electron_affinity_eV": 2.9}, "film": {"formula": "Nb", "space_group": "Im-3m", "lattice_lengths_A": [3.294, 3.294, 3.294], "face": "(110)", "cells_in_the_ending": 1, "outer_planes_before_relaxing": "Nb, Nb at 2.3 Å", "note": "The lattice lengths are the unstrained crystal's, and the bare levels the strained film's.", "bare_work_function_eV": 4.69}, "fit": "15 cells of Nb(110) on 3 of B₄C(010), with [1-11] along [100], in 115.9 Å² and 345 atoms; the film is strained by +2.9% and −2.1% in the plane and −0.5% along its normal", "values": {"electron_barrier_eV": 2.21, "hole_barrier_eV": 1.57, "work_of_separation_J_per_m2": 4.61, "shortest_distance_across_A": 2.15, "interface_dipole_eV": -0.42}, "standard_errors": {}, "definitions": {"electron_barrier_eV": "The substrate's conduction edge less the Fermi level.", "hole_barrier_eV": "The Fermi level less the substrate's valence edge.", "work_of_separation_J_per_m2": "The energy to part the interface into two relaxed slabs, with the film still strained.", "shortest_distance_across_A": "The shortest distance between an atom of the substrate and one of the film.", "interface_dipole_eV": "How far joining raises the film's levels against the substrate's, from where a common vacuum level puts them."}, "search": ["the learned potential PET-MAD, with D3's dispersion, relaxed 32 placings of 2 pairs of endings, and has a work of separation of 4.80 J/m² for this one, against its own bare slabs", "B₄C ends, before relaxing and in one cell of its face, in B₂, B₂ at 0.5 Å, B₄C₃ at 1.4 Å, B₂ at 2.3 Å"], "other_endings": ["with B₄C ending in B, B₂ at 0.5 Å, B at 1.0 Å, B₄C₃ at 1.9 Å (the cut goes through a plane of B₂, and leaves it partly filled, with B), the search's own cells rank 0.88 J/m² behind in the same DFT, and that pair was taken no further"], "bonding": "shortest distance across 2.15 Å (Nb–C, the film's atom first); contacts within 1.17 times their covalent radii and 0.7 Å of both atoms' shortest: Nb–C 8.6 per nm² at 2.15–2.79 Å, Nb–B 44.0 per nm² at 2.16–2.85 Å", "structure": {"cell_A": [[-4.211, 7.666, 0.0], [-10.913, -7.666, 0.0], [0.0, 0.0, 40.32]], "symbols": "B B B B B B B B C C C B B B B B B B B B B B B C C C B B B B B B B B B B B B C C C B B B B B B B B B B B B C C C B B B B B B B B B B B B C C C B B B B B B B B B B B B C C C B B B B B B B B B B B B C C C B B B B B B B B B B B B C C C B B B B B B B B B B B B C C C B B B B B B B B B B B B C C C B B B B B B B B B B B B C C C B B B B B B B B B B B B C C C B B B B B B B B B B B B C C C B B B B B B B B B B B B C C C B B B B B B B B B B B B C C C B B B B B B B B B B B B C C C B B B B B B B B B B B B C C C B B B B B B B B B B B B C C C B B B B Nb Nb Nb Nb Nb Nb Nb Nb Nb Nb Nb Nb Nb Nb Nb Nb Nb Nb Nb Nb Nb Nb Nb Nb Nb Nb Nb Nb Nb Nb Nb Nb Nb Nb Nb Nb Nb Nb Nb Nb Nb Nb Nb Nb Nb Nb Nb Nb Nb Nb Nb Nb Nb Nb Nb Nb Nb Nb Nb Nb Nb Nb Nb Nb Nb Nb Nb Nb Nb Nb Nb Nb Nb Nb Nb", "substrate_atoms": 270, "positions_from_the_learned_potential_A": [[-7.08, 4.87, 6.62], [-5.67, 5.7, 6.61], [-5.67, 4.17, 7.14], [-2.86, -1.26, 7.15], [-7.19, 3.76, 7.92], [-4.58, 5.27, 7.93], [-1.31, -0.84, 7.9], [-6.78, 1.48, 7.67], [-3.81, -2.36, 7.95], [-5.77, 0.56, 8.03], [-7.81, 2.39, 8.02], [-2.9, -1.08, 8.86], [-5.62, 4.01, 8.87], [-5.0, 1.02, 9.28], [-8.55, 1.91, 9.29], [-5.61, 5.76, 9.35], [-7.12, 4.85, 9.37], [-8.56, 0.2, 9.83], [-5.0, 2.72, 9.84], [-10.92, -7.66, 10.73], [-7.54, 1.41, 10.73], [-8.51, 2.93, 10.72], [-4.7, -2.35, 10.77], [-5.9, 1.5, 10.73], [-7.83, 4.38, 10.73], [-4.94, 6.26, 10.72], [-5.01, 2.73, 11.63], [-8.55, 0.19, 11.64], [-7.11, 4.85, 12.09], [-5.61, 5.76, 12.1], [-8.55, 1.92, 12.15], [-5.0, 1.02, 12.16], [-5.62, 4.02, 12.61], [-2.91, -1.1, 12.62], [-7.15, 3.83, 13.52], [-4.61, 5.25, 13.52], [-1.37, -0.89, 13.52], [-6.82, 1.49, 13.52], [-3.79, -2.33, 13.52], [-5.73, 0.56, 13.52], [-7.89, 2.44, 13.52], [-2.91, -1.1, 14.42], [-5.62, 4.02, 14.43], [-5.0, 1.02, 14.88], [-8.55, 1.92, 14.9], [-5.61, 5.76, 14.94], [-7.11, 4.85, 14.96], [-8.55, 0.19, 15.41], [-5.01, 2.73, 15.42], [-4.21, 7.66, 16.32], [-7.55, 1.42, 16.32], [-8.51, 2.94, 16.32], [-4.72, -2.35, 16.32], [-5.9, 1.51, 16.32], [-7.84, 4.39, 16.32], [-4.95, 6.27, 16.32], [-5.01, 2.73, 17.22], [-8.55, 0.19, 17.23], [-7.11, 4.85, 17.68], [-5.61, 5.76, 17.69], [-8.55, 1.92, 17.74], [-5.0, 1.02, 17.75], [-5.62, 4.02, 18.21], [-2.91, -1.1, 18.21], [-7.15, 3.87, 19.14], [-4.62, 5.24, 19.16], [-1.36, -0.93, 19.15], [-6.74, 1.52, 19.06], [-3.79, -2.33, 19.15], [-5.72, 0.53, 19.11], [-7.84, 2.44, 19.06], [-2.89, -1.13, 20.05], [-5.65, 4.02, 20.07], [-5.03, 0.94, 20.5], [-8.5, 1.93, 20.4], [-5.58, 5.7, 20.65], [-7.14, 4.88, 20.68], [-8.57, 0.19, 20.98], [-5.03, 2.68, 20.98], [-4.17, 7.58, 21.86], [-7.55, 1.41, 21.86], [-8.43, 2.99, 21.78], [-5.22, -2.87, 22.52], [-5.93, 1.38, 21.92], [-7.9, 4.46, 22.03], [-4.82, 6.16, 22.01], [-4.76, 2.97, 24.32], [-8.65, 0.31, 22.77], [-8.67, 2.06, 23.17], [-5.04, 2.55, 22.7], [-12.95, -2.79, 6.62], [-11.55, -1.96, 6.61], [-11.55, -3.5, 7.14], [-12.94, -1.26, 7.15], [-2.15, 3.76, 7.92], [-10.45, -2.39, 7.93], [-11.4, -0.84, 7.9], [-1.74, 1.48, 7.67], [-2.98, 5.3, 7.95], [-0.73, 0.56, 8.03], [-2.77, 2.39, 8.02], [-12.98, -1.08, 8.86], [-11.49, -3.66, 8.87], [-10.87, -6.65, 9.28], [-3.51, 1.91, 9.29], [-11.48, -1.91, 9.35], [-12.99, -2.82, 9.37], [-3.52, 0.2, 9.83], [-10.88, -4.94, 9.84], [-10.09, 0.01, 10.73], [-2.5, 1.41, 10.73], [-3.47, 2.93, 10.72], [-3.87, 5.32, 10.77], [-0.86, 1.5, 10.73], [-2.79, 4.38, 10.73], [-10.81, -1.41, 10.72], [-10.88, -4.93, 11.63], [-3.51, 0.19, 11.64], [-12.98, -2.82, 12.09], [-11.48, -1.91, 12.1], [-3.51, 1.92, 12.15], [-10.87, -6.65, 12.16], [-11.49, -3.64, 12.61], [-12.99, -1.1, 12.62], [-2.11, 3.83, 13.52], [-10.49, -2.41, 13.52], [-11.45, -0.89, 13.52], [-1.78, 1.49, 13.52], [-2.96, 5.34, 13.52], [-0.69, 0.56, 13.52], [-2.85, 2.44, 13.52], [-12.99, -1.1, 14.42], [-11.49, -3.64, 14.43], [-10.87, -6.65, 14.88], [-3.51, 1.92, 14.9], [-11.48, -1.91, 14.94], [-12.98, -2.82, 14.96], [-3.51, 0.19, 15.41], [-10.88, -4.93, 15.42], [-10.08, -0.0, 16.32], [-2.51, 1.42, 16.32], [-3.47, 2.94, 16.32], [-3.89, 5.32, 16.32], [-0.86, 1.51, 16.32], [-2.8, 4.39, 16.32], [-10.82, -1.4, 16.32], [-10.88, -4.93, 17.22], [-3.51, 0.19, 17.23], [-12.98, -2.82, 17.68], [-11.48, -1.91, 17.69], [-3.51, 1.92, 17.74], [-10.87, -6.65, 17.75], [-11.49, -3.64, 18.21], [-12.99, -1.1, 18.21], [-2.1, 3.82, 19.11], [-10.47, -2.42, 19.12], [-11.44, -0.9, 19.12], [-1.81, 1.43, 19.07], [-2.98, 5.31, 19.12], [-0.69, 0.53, 19.09], [-2.85, 2.41, 19.12], [-12.99, -1.11, 19.98], [-11.49, -3.63, 20.0], [-10.9, -6.67, 20.43], [-3.53, 1.87, 20.47], [-11.46, -1.9, 20.56], [-13.0, -2.83, 20.54], [-3.55, 0.13, 21.0], [-10.91, -4.92, 20.97], [-10.15, 0.11, 21.87], [-2.51, 1.35, 21.88], [-3.47, 2.89, 21.86], [-3.63, 5.37, 22.57], [-0.86, 1.43, 21.81], [-2.8, 4.32, 21.86], [-10.72, -1.34, 21.88], [-10.89, -4.96, 22.7], [-3.55, 0.19, 22.8], [-3.5, 1.92, 23.34], [-10.86, -6.67, 23.2], [-7.91, -2.79, 6.62], [-6.5, -1.96, 6.61], [-6.5, -3.5, 7.14], [-7.9, -1.26, 7.15], [-8.02, -3.9, 7.92], [-5.41, -2.39, 7.93], [-6.35, -0.84, 7.9], [-11.82, 1.48, 7.67], [-8.85, -2.36, 7.95], [-10.82, 0.56, 8.03], [-8.64, -5.28, 8.02], [-7.94, -1.08, 8.86], [-6.45, -3.66, 8.87], [-10.04, 1.02, 9.28], [-9.38, -5.76, 9.29], [-6.44, -1.91, 9.35], [-7.95, -2.82, 9.37], [-13.6, 0.2, 9.83], [-10.05, 2.72, 9.84], [-5.05, 0.01, 10.73], [-12.58, 1.41, 10.73], [-9.34, -4.74, 10.72], [-9.74, -2.35, 10.77], [-10.94, 1.5, 10.73], [-8.66, -3.28, 10.73], [-5.77, -1.41, 10.72], [-10.05, 2.73, 11.63], [-13.59, 0.19, 11.64], [-7.94, -2.82, 12.09], [-6.44, -1.91, 12.1], [-9.38, -5.74, 12.15], [-10.04, 1.02, 12.16], [-6.45, -3.64, 12.61], [-7.95, -1.1, 12.62], [-7.98, -3.83, 13.52], [-5.44, -2.41, 13.52], [-6.41, -0.89, 13.52], [-11.86, 1.49, 13.52], [-8.83, -2.33, 13.52], [-10.78, 0.56, 13.52], [-8.72, -5.23, 13.52], [-7.95, -1.1, 14.42], [-6.45, -3.64, 14.43], [-10.04, 1.02, 14.88], [-9.38, -5.74, 14.9], [-6.44, -1.91, 14.94], [-7.94, -2.82, 14.96], [-13.59, 0.19, 15.41], [-10.05, 2.73, 15.42], [-5.04, -0.0, 16.32], [-12.59, 1.42, 16.32], [-9.34, -4.73, 16.32], [-9.76, -2.35, 16.32], [-10.94, 1.51, 16.32], [-8.67, -3.28, 16.32], [-5.78, -1.4, 16.32], [-10.05, 2.73, 17.22], [-13.59, 0.19, 17.23], [-7.94, -2.82, 17.68], [-6.44, -1.91, 17.69], [-9.38, -5.74, 17.74], [-10.04, 1.02, 17.75], [-6.45, -3.64, 18.21], [-7.95, -1.1, 18.21], [-7.99, -3.82, 19.09], [-5.43, -2.4, 19.11], [-6.41, -0.9, 19.11], [-11.85, 1.48, 19.05], [-8.84, -2.35, 19.11], [-10.77, 0.54, 19.09], [-8.71, -5.22, 19.09], [-7.95, -1.12, 20.01], [-6.45, -3.62, 19.94], [-10.04, 1.05, 20.39], [-9.4, -5.72, 20.41], [-6.43, -1.93, 20.53], [-7.93, -2.82, 20.54], [-13.58, 0.2, 20.9], [-10.03, 2.77, 20.8], [-5.09, -0.15, 21.97], [-12.58, 1.49, 21.77], [-9.32, -4.67, 21.82], [-9.59, -2.21, 22.34], [-10.97, 1.62, 21.73], [-8.65, -3.24, 21.86], [-5.9, -1.54, 21.96], [-10.07, 2.91, 22.5], [-13.49, 0.26, 22.65], [-9.37, -5.72, 23.21], [-10.18, 1.29, 23.24], [-11.92, 1.7, 33.71], [-9.36, -5.72, 31.49], [-11.92, 1.69, 29.16], [-9.3, -5.76, 27.0], [-11.97, 1.46, 24.76], [-9.12, -3.41, 33.71], [-10.76, -3.16, 31.49], [-9.11, -3.42, 29.16], [-10.89, -3.06, 26.57], [-8.98, -3.51, 24.16], [-10.52, -0.86, 33.71], [-12.17, -0.61, 31.49], [-10.51, -0.86, 29.16], [-12.11, -0.67, 26.9], [-10.35, -0.92, 24.2], [-11.02, -5.46, 33.71], [-1.75, 2.46, 31.49], [-11.01, -5.46, 29.16], [-1.83, 2.41, 27.04], [-10.92, -5.3, 24.97], [-12.42, -2.9, 33.71], [-3.16, 5.02, 31.49], [-12.42, -2.91, 29.16], [-3.23, 5.06, 26.96], [-11.93, -2.8, 23.01], [-13.83, -0.35, 33.71], [-0.35, -0.09, 31.49], [-13.82, -0.35, 29.16], [-0.42, -0.12, 26.86], [-13.86, -0.72, 24.67], [-2.01, 0.16, 33.71], [-3.66, 0.42, 31.49], [-2.0, 0.16, 29.16], [-3.67, 0.38, 26.74], [-1.95, 0.34, 24.41], [-3.41, 2.72, 33.71], [-5.06, 2.97, 31.49], [-3.4, 2.71, 29.16], [-5.01, 3.03, 26.61], [-2.65, 3.61, 24.71], [-4.81, 5.27, 33.71], [-6.46, 5.53, 31.49], [-4.81, 5.27, 29.16], [-6.53, 5.56, 26.72], [-5.05, 5.32, 24.36], [-3.91, -1.88, 33.71], [-5.56, -1.63, 31.49], [-3.9, -1.89, 29.16], [-5.58, -1.62, 26.65], [-3.93, -1.87, 24.19], [-5.31, 0.67, 33.71], [-6.96, 0.93, 31.49], [-5.31, 0.67, 29.16], [-6.78, 0.96, 26.97], [-5.3, 0.74, 24.26], [-6.72, 3.23, 33.71], [-8.36, 3.48, 31.49], [-6.71, 3.23, 29.16], [-8.28, 3.52, 26.8], [-6.99, 3.36, 24.01], [-5.81, -3.93, 33.71], [-7.46, -3.67, 31.49], [-5.81, -3.93, 29.16], [-7.49, -3.66, 26.81], [-10.02, 3.53, 24.64], [-7.21, -1.37, 33.71], [-8.86, -1.12, 31.49], [-7.21, -1.37, 29.16], [-8.81, -1.25, 26.76], [-7.12, -1.58, 23.77], [-8.62, 1.19, 33.71], [-10.27, 1.44, 31.49], [-8.61, 1.18, 29.16], [-10.25, 1.42, 26.99], [-8.44, 0.88, 25.02]], "relaxed_positions_A": [[-7.08, 4.87, 6.62], [-5.67, 5.7, 6.61], [-5.67, 4.17, 7.14], [-2.86, -1.26, 7.15], [-7.19, 3.76, 7.92], [-4.58, 5.27, 7.93], [-1.31, -0.84, 7.9], [-6.78, 1.48, 7.67], [-3.81, -2.36, 7.95], [-5.77, 0.56, 8.03], [-7.81, 2.39, 8.02], [-2.9, -1.08, 8.86], [-5.62, 4.01, 8.87], [-5.0, 1.02, 9.28], [-8.55, 1.91, 9.29], [-5.61, 5.76, 9.35], [-7.12, 4.85, 9.37], [-8.56, 0.2, 9.83], [-5.0, 2.72, 9.84], [-10.92, -7.66, 10.73], [-7.54, 1.41, 10.73], [-8.51, 2.93, 10.72], [-4.7, -2.35, 10.77], [-5.9, 1.5, 10.73], [-7.83, 4.38, 10.73], [-4.94, 6.26, 10.72], [-5.01, 2.73, 11.63], [-8.55, 0.19, 11.64], [-7.11, 4.85, 12.09], [-5.61, 5.76, 12.1], [-8.55, 1.92, 12.15], [-5.0, 1.02, 12.16], [-5.62, 4.02, 12.61], [-2.91, -1.1, 12.62], [-7.15, 3.83, 13.52], [-4.61, 5.25, 13.52], [-1.37, -0.89, 13.52], [-6.82, 1.49, 13.52], [-3.79, -2.33, 13.52], [-5.73, 0.56, 13.52], [-7.89, 2.44, 13.52], [-2.91, -1.1, 14.42], [-5.62, 4.02, 14.43], [-5.0, 1.02, 14.88], [-8.55, 1.92, 14.9], [-5.61, 5.76, 14.94], [-7.11, 4.85, 14.96], [-8.55, 0.19, 15.41], [-5.01, 2.73, 15.42], [-4.21, 7.66, 16.32], [-7.55, 1.42, 16.32], [-8.51, 2.94, 16.32], [-4.72, -2.35, 16.32], [-5.9, 1.51, 16.32], [-7.84, 4.39, 16.32], [-4.95, 6.27, 16.32], [-5.01, 2.73, 17.22], [-8.55, 0.19, 17.23], [-7.11, 4.85, 17.68], [-5.61, 5.76, 17.69], [-8.55, 1.92, 17.74], [-5.0, 1.02, 17.75], [-5.62, 4.02, 18.21], [-2.91, -1.1, 18.21], [-7.16, 3.86, 19.14], [-4.62, 5.24, 19.16], [-1.37, -0.92, 19.15], [-6.79, 1.5, 19.09], [-3.8, -2.32, 19.14], [-5.73, 0.55, 19.12], [-7.86, 2.44, 19.07], [-2.9, -1.12, 20.04], [-5.65, 4.02, 20.07], [-5.04, 0.97, 20.51], [-8.52, 1.92, 20.41], [-5.58, 5.72, 20.66], [-7.17, 4.89, 20.66], [-8.58, 0.19, 20.98], [-5.04, 2.71, 21.02], [-4.17, 7.56, 21.85], [-7.56, 1.42, 21.86], [-8.48, 3.0, 21.78], [-5.25, -2.89, 22.53], [-5.93, 1.42, 21.93], [-7.94, 4.47, 22.02], [-4.85, 6.15, 22.04], [-5.07, 3.19, 24.37], [-8.66, 0.3, 22.78], [-8.67, 2.02, 23.16], [-5.0, 2.61, 22.76], [-12.95, -2.79, 6.62], [-11.55, -1.96, 6.61], [-11.55, -3.5, 7.14], [-12.94, -1.26, 7.15], [-2.15, 3.76, 7.92], [-10.45, -2.39, 7.93], [-11.4, -0.84, 7.9], [-1.74, 1.48, 7.67], [-2.98, 5.3, 7.95], [-0.73, 0.56, 8.03], [-2.77, 2.39, 8.02], [-12.98, -1.08, 8.86], [-11.49, -3.66, 8.87], [-10.87, -6.65, 9.28], [-3.51, 1.91, 9.29], [-11.48, -1.91, 9.35], [-12.99, -2.82, 9.37], [-3.52, 0.2, 9.83], [-10.88, -4.94, 9.84], [-10.09, 0.01, 10.73], [-2.5, 1.41, 10.73], [-3.47, 2.93, 10.72], [-3.87, 5.32, 10.77], [-0.86, 1.5, 10.73], [-2.79, 4.38, 10.73], [-10.81, -1.41, 10.72], [-10.88, -4.93, 11.63], [-3.51, 0.19, 11.64], [-12.98, -2.82, 12.09], [-11.48, -1.91, 12.1], [-3.51, 1.92, 12.15], [-10.87, -6.65, 12.16], [-11.49, -3.64, 12.61], [-12.99, -1.1, 12.62], [-2.11, 3.83, 13.52], [-10.49, -2.41, 13.52], [-11.45, -0.89, 13.52], [-1.78, 1.49, 13.52], [-2.96, 5.34, 13.52], [-0.69, 0.56, 13.52], [-2.85, 2.44, 13.52], [-12.99, -1.1, 14.42], [-11.49, -3.64, 14.43], [-10.87, -6.65, 14.88], [-3.51, 1.92, 14.9], [-11.48, -1.91, 14.94], [-12.98, -2.82, 14.96], [-3.51, 0.19, 15.41], [-10.88, -4.93, 15.42], [-10.08, -0.0, 16.32], [-2.51, 1.42, 16.32], [-3.47, 2.94, 16.32], [-3.89, 5.32, 16.32], [-0.86, 1.51, 16.32], [-2.8, 4.39, 16.32], [-10.82, -1.4, 16.32], [-10.88, -4.93, 17.22], [-3.51, 0.19, 17.23], [-12.98, -2.82, 17.68], [-11.48, -1.91, 17.69], [-3.51, 1.92, 17.74], [-10.87, -6.65, 17.75], [-11.49, -3.64, 18.21], [-12.99, -1.1, 18.21], [-2.11, 3.83, 19.12], [-10.47, -2.42, 19.12], [-11.45, -0.91, 19.11], [-1.81, 1.46, 19.09], [-2.97, 5.34, 19.12], [-0.7, 0.54, 19.08], [-2.85, 2.43, 19.12], [-12.97, -1.11, 19.99], [-11.49, -3.64, 19.99], [-10.88, -6.68, 20.42], [-3.54, 1.9, 20.47], [-11.46, -1.91, 20.57], [-12.98, -2.83, 20.55], [-3.55, 0.14, 20.99], [-10.9, -4.92, 20.93], [-10.16, 0.06, 21.88], [-2.5, 1.36, 21.83], [-3.46, 2.94, 21.89], [-3.52, 5.52, 22.59], [-0.86, 1.44, 21.77], [-2.78, 4.37, 21.87], [-10.79, -1.37, 21.93], [-10.94, -4.92, 22.68], [-3.51, 0.18, 22.77], [-3.43, 1.84, 23.25], [-10.92, -6.66, 23.17], [-7.91, -2.79, 6.62], [-6.5, -1.96, 6.61], [-6.5, -3.5, 7.14], [-7.9, -1.26, 7.15], [-8.02, -3.9, 7.92], [-5.41, -2.39, 7.93], [-6.35, -0.84, 7.9], [-11.82, 1.48, 7.67], [-8.85, -2.36, 7.95], [-10.82, 0.56, 8.03], [-8.64, -5.28, 8.02], [-7.94, -1.08, 8.86], [-6.45, -3.66, 8.87], [-10.04, 1.02, 9.28], [-9.38, -5.76, 9.29], [-6.44, -1.91, 9.35], [-7.95, -2.82, 9.37], [-13.6, 0.2, 9.83], [-10.05, 2.72, 9.84], [-5.05, 0.01, 10.73], [-12.58, 1.41, 10.73], [-9.34, -4.74, 10.72], [-9.74, -2.35, 10.77], [-10.94, 1.5, 10.73], [-8.66, -3.28, 10.73], [-5.77, -1.41, 10.72], [-10.05, 2.73, 11.63], [-13.59, 0.19, 11.64], [-7.94, -2.82, 12.09], [-6.44, -1.91, 12.1], [-9.38, -5.74, 12.15], [-10.04, 1.02, 12.16], [-6.45, -3.64, 12.61], [-7.95, -1.1, 12.62], [-7.98, -3.83, 13.52], [-5.44, -2.41, 13.52], [-6.41, -0.89, 13.52], [-11.86, 1.49, 13.52], [-8.83, -2.33, 13.52], [-10.78, 0.56, 13.52], [-8.72, -5.23, 13.52], [-7.95, -1.1, 14.42], [-6.45, -3.64, 14.43], [-10.04, 1.02, 14.88], [-9.38, -5.74, 14.9], [-6.44, -1.91, 14.94], [-7.94, -2.82, 14.96], [-13.59, 0.19, 15.41], [-10.05, 2.73, 15.42], [-5.04, -0.0, 16.32], [-12.59, 1.42, 16.32], [-9.34, -4.73, 16.32], [-9.76, -2.35, 16.32], [-10.94, 1.51, 16.32], [-8.67, -3.28, 16.32], [-5.78, -1.4, 16.32], [-10.05, 2.73, 17.22], [-13.59, 0.19, 17.23], [-7.94, -2.82, 17.68], [-6.44, -1.91, 17.69], [-9.38, -5.74, 17.74], [-10.04, 1.02, 17.75], [-6.45, -3.64, 18.21], [-7.95, -1.1, 18.21], [-7.98, -3.81, 19.11], [-5.44, -2.4, 19.13], [-6.41, -0.9, 19.13], [-11.88, 1.48, 19.06], [-8.83, -2.33, 19.12], [-10.79, 0.54, 19.08], [-8.71, -5.21, 19.08], [-7.95, -1.11, 20.02], [-6.46, -3.62, 19.97], [-10.06, 1.02, 20.39], [-9.39, -5.73, 20.42], [-6.43, -1.92, 20.58], [-7.95, -2.81, 20.58], [-13.58, 0.2, 20.92], [-10.06, 2.73, 20.82], [-5.1, -0.12, 22.02], [-12.6, 1.46, 21.79], [-9.34, -4.67, 21.83], [-9.66, -2.25, 22.46], [-10.98, 1.58, 21.73], [-8.69, -3.24, 21.9], [-5.91, -1.5, 22.06], [-10.1, 2.86, 22.5], [-13.54, 0.25, 22.7], [-9.43, -5.71, 23.22], [-10.2, 1.25, 23.26], [-12.0, 1.7, 33.75], [-9.44, -5.71, 31.53], [-11.99, 1.7, 29.2], [-9.36, -5.74, 27.0], [-12.03, 1.45, 24.77], [-9.19, -3.41, 33.75], [-10.84, -3.15, 31.53], [-9.19, -3.41, 29.2], [-10.96, -3.07, 26.67], [-9.04, -3.56, 24.26], [-10.6, -0.85, 33.75], [-12.24, -0.6, 31.53], [-10.59, -0.86, 29.2], [-12.13, -0.68, 26.95], [-10.33, -0.93, 24.29], [-11.09, -5.45, 33.75], [-1.83, 2.47, 31.53], [-11.09, -5.45, 29.2], [-1.86, 2.43, 27.09], [-11.03, -5.32, 24.98], [-12.5, -2.9, 33.75], [-3.23, 5.02, 31.53], [-12.49, -2.9, 29.2], [-3.34, 5.02, 26.95], [-12.09, -2.68, 23.16], [-13.9, -0.34, 33.75], [-0.43, -0.09, 31.53], [-13.9, -0.34, 29.2], [-0.46, -0.15, 26.89], [-13.74, -0.89, 24.72], [-2.08, 0.17, 33.75], [-3.73, 0.42, 31.53], [-2.08, 0.17, 29.2], [-3.71, 0.42, 26.79], [-2.0, 0.33, 24.5], [-3.49, 2.73, 33.75], [-5.13, 2.98, 31.53], [-3.48, 2.72, 29.2], [-5.14, 3.05, 26.66], [-2.86, 3.35, 24.78], [-4.89, 5.28, 33.75], [-6.54, 5.54, 31.53], [-4.88, 5.28, 29.2], [-6.63, 5.59, 26.76], [-5.15, 5.41, 24.29], [-3.98, -1.87, 33.75], [-5.63, -1.62, 31.53], [-3.98, -1.88, 29.2], [-5.64, -1.61, 26.67], [-4.07, -1.71, 24.15], [-5.39, 0.68, 33.75], [-7.04, 0.94, 31.53], [-5.38, 0.68, 29.2], [-6.83, 0.96, 27.03], [-5.2, 0.92, 24.31], [-6.79, 3.24, 33.75], [-8.44, 3.49, 31.53], [-6.79, 3.23, 29.2], [-8.41, 3.56, 26.82], [-7.18, 3.5, 24.01], [-5.89, -3.92, 33.75], [-7.53, -3.66, 31.53], [-5.88, -3.92, 29.2], [-7.52, -3.66, 26.86], [-10.18, 3.51, 24.61], [-7.29, -1.36, 33.75], [-8.94, -1.11, 31.53], [-7.28, -1.37, 29.2], [-8.87, -1.24, 26.8], [-7.18, -1.63, 23.83], [-8.69, 1.19, 33.75], [-10.34, 1.45, 31.53], [-8.69, 1.19, 29.2], [-10.28, 1.41, 26.98], [-8.36, 0.89, 25.03]], "largest_force_eV_per_A": 0.074}, "notes_on_the_results": {"warnings": ["Alone, the slab of B₄C has states deep in its gap, as a face that isn't fully reconstructed does. Its bare levels, the dipole and the work may therefore be far from a real surface's, and so may the line-up where the crystals hardly bond.", "The joined cell has rearranged, moving an atom of B in B₄C by 1.7 Å and an atom of Nb in Nb by 1.5 Å, and another search could end elsewhere.", "The crystals have begun to react or mix, and the values include that. These atoms have lost at least half of their shortest bonds to their own crystal, and are bonded to the other: 1 B of B₄C (from B to Nb).", "Alone, the slab of B₄C has rearranged, moving an atom of B by 1.9 Å. Its bare levels are that slab's, and the work is measured against it.", "The method joins the film to the table's slab again only where under 0.5 J/m² of work is left, so this joined cell is the search's own, and may not be the lowest. A lower one would have a higher work, and could have another line-up and dipole.", "The comparison with measurements had each search's own bare slabs and joined cell, so it doesn't test a work that is found this way."]}, "run_times": ["structure search with the learned potential PET-MAD and D3 (345 atoms): 2,031 s on 16 vCPUs (AMD EPYC).", "r²SCAN+rVV10 potentials and edges of a bulk crystal in our DFT code (15 atoms): 5 s on 16 vCPUs (AMD EPYC).", "HSE06 band edges of a bulk crystal in our DFT code (15 atoms): 6 s on 16 vCPUs (AMD EPYC).", "r²SCAN+rVV10 relaxation of a slab in our DFT code, 5 runs (75 to 345 atoms): 51 to 2,041 s each on 16 vCPUs (AMD EPYC).", "r²SCAN+rVV10 single point of a slab in our DFT code, 2 runs (345 atoms): 316 to 350 s each on 60 vCPUs (AMD EPYC).", "r²SCAN+rVV10 single point of a slab in our DFT code, 3 runs (75 to 270 atoms): 93 to 211 s each on 16 vCPUs (AMD EPYC).", "r²SCAN+rVV10 single point of the table's slab in our DFT code (270 atoms): 160 s on 16 vCPUs (AMD EPYC).", "HSE06 band edges of B₄C, at listed points and over the zone, in our DFT code (15 atoms): 14 s on 16 vCPUs (AMD EPYC)."]}